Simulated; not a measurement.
{"series": "Adsorption of the compounds MF3 on amorphous Si₃N₄ with 4.3 NH₂ and 4.3 NH per nm²", "what_changes": "the central atom M", "about": "These values are gathered from the members' own records, and the series may have further members that aren't given here. A pair of members is compared in the methods that have both. The methods disagree on it if two put it in opposite orders, each by more than any stated margin, and it's otherwise too close to tell if one is within that margin. Signs are counted likewise. A percentage is null where the mean size is within the margin. Agreement between methods doesn't show that they're right.", "quantities": [{"quantity": "adsorption energy, in eV", "methods_and_checks": ["Plane-wave PAW DFT, with one adsorbate in a periodic slab's cell. A learned potential proposed the poses, r²SCAN+rVV10 relaxed the best, and the other functionals took its lowest structure, which they relaxed again on metals and left as it was elsewhere, so another form may be lower in them. Each value is for the lowest structure found in which the adsorbate stays whole, counted from the clean slab and the free adsorbate, and is negative for binding. A member that reacted in every start, or in effect in its lowest structure, is missing. Reactions weren't searched for and no barrier was calculated, so a member with no remark on a lower product may be only metastable too. Members can also differ in their cell, as each one's coverage shows, and unlike surfaces in their slab's thickness and in how fully they're ended."], "members": [{"member": "BF3", "note": "0.9 per nm²; B bonded to the surface's N at 1.63 Å, reaching below the outermost atoms; counted from a metastable form of the clean slab; its class is unchecked against measurements", "r²SCAN+rVV10": -1.66, "rev-vdW-DF2": -1.52, "RPBE-D3": -1.44, "HSE06-D3": -1.6, "ωB97M-V": -1.62}, {"member": "NF3", "note": "0.9 per nm²; no bond to the surface; counted from a metastable form of the clean slab; the search also met a lower product of a reaction, at -8.42 eV in r²SCAN+rVV10; its class is unchecked against measurements", "r²SCAN+rVV10": -0.3, "rev-vdW-DF2": -0.21, "RPBE-D3": -0.15, "HSE06-D3": -0.19, "ωB97M-V": -0.28}, {"member": "ClF3", "note": "0.9 per nm²; Cl bonded to the surface's N at 2.09 Å, hydrogen-bonded, reaching below the outermost atoms; counted from a metastable form of the clean slab; the search also met a lower product of a reaction, at -4.44 eV in r²SCAN+rVV10; its class is unchecked against measurements", "r²SCAN+rVV10": -1.53, "rev-vdW-DF2": -1.59, "RPBE-D3": -1.51, "HSE06-D3": -1.2, "ωB97M-V": -0.97}], "agreement": {"margin": 0.05, "all methods": {"on_each_member's_sign": {"agree": 3, "disagree": 0}, "on_each_pair's_order": {"agree": 2, "disagree": 1}}, "rev-vdW-DF2 against r²SCAN+rVV10": {"on_each_member's_sign": {"agree": 3, "disagree": 0}, "on_each_pair's_order": {"agree": 2, "disagree": 1}, "mean_difference": 0.0567, "mean_absolute_difference_as_percent_of_the_mean_size": 8.3, "mean_absolute_difference_in_changes_between_members_as_percent_of_their_mean_size": 14.7}, "RPBE-D3 against r²SCAN+rVV10": {"on_each_member's_sign": {"agree": 3, "disagree": 0}, "on_each_pair's_order": {"agree": 2, "disagree": 1}, "mean_difference": 0.13, "mean_absolute_difference_as_percent_of_the_mean_size": 11.2, "mean_absolute_difference_in_changes_between_members_as_percent_of_their_mean_size": 14.7}, "HSE06-D3 against r²SCAN+rVV10": {"on_each_member's_sign": {"agree": 3, "disagree": 0}, "on_each_pair's_order": {"agree": 3, "disagree": 0}, "mean_difference": 0.167, "mean_absolute_difference_as_percent_of_the_mean_size": 14.3, "mean_absolute_difference_in_changes_between_members_as_percent_of_their_mean_size": 19.9}, "ωB97M-V against r²SCAN+rVV10": {"on_each_member's_sign": {"agree": 3, "disagree": 0}, "on_each_pair's_order": {"agree": 3, "disagree": 0}, "mean_difference": 0.207, "mean_absolute_difference_as_percent_of_the_mean_size": 17.8, "mean_absolute_difference_in_changes_between_members_as_percent_of_their_mean_size": 39.7}}}]}